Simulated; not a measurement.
{"reaction": "TiBr4 + Al(C2H5)3 → Ti(C2H5)Br3 + Al(C2H5)2Br", "what": "Exchange of ligands in the gas: Br on Ti changes places with C2H5 on the Al of Al(C2H5)3.", "about": "One reaction of two uncharged molecules in the gas. The first is a precursor for atomic layer or chemical vapour deposition, a fragment of one or the product of its earlier exchanges, and the other a co-reactant, etchant, by-product or radical that it may meet. Such reactions run where doses overlap, and are only analogues of those on a surface. The reaction was listed by rule, so the same pair may react faster in another way, and its molecules may never have been made. Each is taken as a monomer, though some, such as BH3 and many of Al's, dimerise. Formulas show which atoms are joined, and no multiple bonds.", "method": {"program": "PySCF 2.15.1, in Gaussian basis sets with density fitting. Elements beyond Kr have scalar-relativistic core potentials, and lighter ones no relativity.", "search": "The learned potential OrbMol-v2 searched each molecule's shapes, conformers and spins. It sought the path from random guesses with the bonds half made, and by drawing the free molecules together, and followed each saddle down on both sides. Isomers of one complex are taken to interconvert freely.", "structures": "The lowest few forms of each molecule and the lowest path's saddles were relaxed in ωB97X-D3(BJ), in def2-TZVP with def2-SVP on C and H. So were that path's intermediates, and the reactants' complex and the deepest one where the potential binds them by over 34 kJ/mol, in one whole spin. That functional also gave the harmonic vibrations (by finite differences), the dipoles, the Mayer bond orders and the Hirshfeld charges, whose free atoms are spherical, spin-restricted Hartree–Fock ones.", "energies": "Single points on those structures in def2-TZVPD, with no counterpoise correction. ωB97M-V is the main method, and each molecule has the spin that is lowest in it. Open shells are unrestricted, and so is a singlet saddle, pair's complex or molecule with a partly filled d shell, where ωB97X-D3(BJ) finds that lower. Those states were tested for stability only in that functional, from which the others start. The d⁰ molecules of Cr, Ru and Os were tested too, unless a doubt says otherwise, but are taken as open shells only where all four functionals prefer that by 8 kJ/mol or more, since exact exchange favours it. Other singlet molecules are restricted and untested. r²SCAN has no exact exchange, and usually puts barriers too low. Spin–orbit coupling is left out, but for the levels of free O, OH and halogen atoms, which are from separate first-order PBE0 runs in our DFT code.", "CCSD(T)": "On restricted Hartree–Fock orbitals with a frozen core, in def2-TZVPP, plus MP2's change on going to def2-QZVPP. It isn't extrapolated to a complete basis. Transition metals' outer s and p shells, and the d shells of Ga to Br and In to I, are correlated in these valence bases with no counterpoise correction, which overbinds their saddles and complexes (by up to 26 kJ/mol, or 39%, in a few tests in MP2).", "thermal_terms": "Ideal gases at 1 bar, of rigid rotors with unscaled harmonic vibrations, each in one conformer. The entropy of modes under about 100 cm⁻¹ is damped by Grimme's formula. All the methods share these terms.", "rates": "Transition-state theory from the free reactants over each saddle, with Eckart's tunnelling. That is in series with their meeting, as hard spheres 5 Å across, and with the products' parting, by detailed balance with such a meeting (or for a single product, with its falling apart at kT/h). They're forward rates, in the limit of high pressure, with any complex in a steady state. An error of 10 kJ/mol changes one eightfold at 300 °C. The shared entropies' error can be tenfold too, and isn't in the spread."}, "known_errors": ["Against measurements on small molecules, ωB97M-V missed three of our five marks. Its reaction enthalpies are off by 7 kJ/mol on average (8%) in 27 cases with no transition metal, which passed, and by 20 (24%) in 14 with one, which missed. Its 16 rates of abstraction are off threefold on average, which passed. Its 12 other rates are off twentyfold, and their changes between like cases by 106%, which missed. The worst are its only two of transition metals: Ti(NMe2)4 with NH3 is ten million times too slow, for no known reason, and Fe(CO)4 with H2, which changes spin, 20,000 times too fast. Its 20 activation energies are off by 7 kJ/mol (42%), which missed. In that order CCSD(T), which lacks that Ti case, is off by 6%, 16%, elevenfold, eightfold and 21%. Four more cases have no calculated rate. Nearly all the rates are of silanes and germanes, and none is of Mo, W, Ru, Rh or Ir, nor of an exchange between centres, a silylation, an addition to an oxo or a transfer of O.", "In 47 random cases with a rate, most of them small, a separate search from other random starts gave one over ten times higher in 1 (2%), by 300,000 times, and over ten times lower in 2.", "DFT refines only the potential's lowest saddle for a stage, unless that fails. "], "molecules": {"TiBr4": {"spin": "singlet", "reacting_bonds": ["Ti–Br 2.30 Å, order 1.24"], "dipole_D": 0.0, "symmetry_number": 12}, "Al(C2H5)3": {"spin": "singlet", "reacting_bonds": ["Al–C 1.96 Å, order 1.03"], "charges_e": ["Al +0.57"], "dipole_D": 0.0, "symmetry_number": 3}, "Ti(C2H5)Br3": {"spin": "singlet", "reacting_bonds": ["Ti–C 2.01 Å, order 1.17"], "dipole_D": 2.22, "symmetry_number": 1}, "Al(C2H5)2Br": {"spin": "singlet", "reacting_bonds": ["Al–Br 2.27 Å, order 1.12"], "charges_e": ["Al +0.54"], "dipole_D": 2.27, "symmetry_number": 2}}, "reaction_enthalpy_at_298_K_kJ_mol": {"ωB97M-V": -39.7, "PW6B95-D3(BJ)": -29.1, "PBE0-D3(BJ)": -29.6, "r²SCAN-D4": -22.4, "CCSD(T)": -29.7, "range": "17.3 kJ/mol, 57% of their mean size", "signs": "agree"}, "of_which_zero_point_kJ_mol": 0.2, "reaction_entropy_at_298_K_J_mol_K": 24.1, "ωB97M-V_reaction_free_energy_at_1_bar_kJ_mol": {"100 °C": -49.0, "200 °C": -51.9, "300 °C": -54.9, "400 °C": -58.0}, "paths": [{"whole_spin": "singlet", "tries": 264, "path": "The lowest found. A lower one may exist.", "stages": [{"imaginary_mode_cm-1": "65i", "enthalpy_over_the_free_reactants_at_298_K_kJ_mol": {"ωB97M-V": -17.7, "PW6B95-D3(BJ)": -29.7, "PBE0-D3(BJ)": -22.8, "r²SCAN-D4": -15.9, "range": "13.8 kJ/mol, 64% of their mean size", "signs": "agree"}, "of_which_zero_point_kJ_mol": 5.4, "entropy_at_298_K_J_mol_K": -193.0, "parting": ["Ti–Br 2.38 Å, order 1.01", "Al–C 1.99 Å, order 0.95"], "forming": ["Ti–C 3.12 Å, order 0.11", "Al–Br 2.65 Å, order 0.28"], "charge_on_the_first_reactants_atoms_e": 0.21, "structure_Å": "Ti 0.00 0.00 0.00; Br -0.67 0.38 2.17; Br -1.50 0.60 -1.64; Br -0.09 -2.29 -0.11; Br 2.29 0.28 -0.57; Al 2.22 2.60 0.71; C 2.54 2.09 2.58; H 3.20 2.89 2.98; H 1.61 2.16 3.17; C 3.21 0.73 2.83; H 3.47 0.57 3.89; H 4.14 0.62 2.25; H 2.55 -0.11 2.54; C 0.40 3.10 0.08; H 0.12 3.90 0.78; H -0.45 2.40 0.21; C 0.40 3.63 -1.36; H 0.74 2.87 -2.08; H -0.59 3.98 -1.69; H 1.10 4.48 -1.47; C 3.71 3.40 -0.29; H 3.53 3.33 -1.38; H 3.71 4.49 -0.07; C 5.08 2.81 0.07; H 5.91 3.29 -0.47; H 5.29 2.89 1.14; H 5.12 1.73 -0.18"}, {"saddle_between": "an intermediate with both the old and the new bonds and the products' complex, by descents in DFT", "imaginary_mode_cm-1": "49i", "enthalpy_over_the_free_reactants_at_298_K_kJ_mol": {"ωB97M-V": -30.0, "PW6B95-D3(BJ)": -31.0, "PBE0-D3(BJ)": -24.1, "r²SCAN-D4": -7.1, "range": "23.9 kJ/mol, 104% of their mean size", "signs": "agree"}, "of_which_zero_point_kJ_mol": 5.2, "entropy_at_298_K_J_mol_K": -186.6, "parting": ["Ti–Br 2.87 Å, order 0.36", "Al–C 2.92 Å, order 0.07"], "forming": ["Ti–C 2.07 Å, order 1.07", "Al–Br 2.32 Å, order 0.89"], "charge_on_the_first_reactants_atoms_e": -0.17, "structure_Å": "Ti 0.00 0.00 0.00; Br -2.29 -0.42 -0.29; Br 2.82 0.49 0.21; Br -0.16 2.29 0.51; Br 0.53 -1.77 1.45; Al 2.74 1.38 -1.93; C 3.64 0.32 -3.29; H 4.47 0.95 -3.67; H 2.96 0.23 -4.15; C 4.17 -1.05 -2.86; H 3.37 -1.71 -2.49; H 4.67 -1.58 -3.69; H 4.90 -0.97 -2.04; C 0.44 -0.41 -1.98; H -0.05 -1.40 -2.02; H 1.51 -0.65 -2.13; C -0.14 0.51 -3.06; H 0.05 0.10 -4.07; H -1.22 0.62 -2.93; H 0.29 1.53 -3.03; C 2.26 3.26 -2.05; H 2.58 3.62 -3.04; H 1.17 3.40 -2.01; C 2.93 4.09 -0.93; H 4.03 3.99 -0.94; H 2.71 5.16 -1.03; H 2.58 3.77 0.06"}], "lowest_complexes_found": [{"what": "the products' complex", "enthalpy_over_the_free_reactants_at_298_K_kJ_mol": {"ωB97M-V": -99.2, "PW6B95-D3(BJ)": -97.2, "PBE0-D3(BJ)": -94.3, "r²SCAN-D4": -74.2, "range": "25.0 kJ/mol, 27% of their mean size", "signs": "agree"}, "entropy_at_298_K_J_mol_K": -163.8, "parting": ["Ti–Br 2.60 Å, order 0.63", "Al–C 4.20 Å, order 0.00"], "forming": ["Ti–C 2.00 Å, order 1.22", "Al–Br 2.43 Å, order 0.61"], "other_bonds_between_the_two": ["Br–Al 2.43 Å, order 0.61"], "charge_on_the_first_reactants_atoms_e": -0.04}, {"what": "an intermediate with both the old and the new bonds", "enthalpy_over_the_free_reactants_at_298_K_kJ_mol": {"ωB97M-V": -43.5, "PW6B95-D3(BJ)": -65.4, "PBE0-D3(BJ)": -54.2, "r²SCAN-D4": -39.2, "range": "26.2 kJ/mol, 52% of their mean size", "signs": "agree"}, "entropy_at_298_K_J_mol_K": -197.9, "parting": ["Ti–Br 2.71 Å, order 0.55", "Al–C 2.03 Å, order 0.65"], "forming": ["Ti–C 2.44 Å, order 0.51", "Al–Br 2.35 Å, order 0.72"], "other_bonds_between_the_two": ["Ti–Al 2.63 Å, order 0.23", "Ti–C 2.47 Å, order 0.46"], "charge_on_the_first_reactants_atoms_e": -0.14}]}], "rates": {"°C": [100, 200, 300, 400], "log10_rate_constant_cm3_per_molecule_and_s": {"ωB97M-V": [-14.0, -14.4, -14.6, -14.7], "PW6B95-D3(BJ)": [-12.5, -13.2, -13.6, -13.9], "PBE0-D3(BJ)": [-13.4, -13.9, -14.2, -14.4], "r²SCAN-D4": [-15.3, -15.3, -15.3, -15.3], "range": [2.8, 2.1, 1.7, 1.4]}, "ωB97M-V_log10_chance_per_collision": [-4.4, -4.8, -5.0, -5.2], "ωB97M-V_limited_at_300_°C_by": "a saddle", "ωB97M-V_tunnelling_factor_at_the_highest_saddle": [1.0, 1.0, 1.0, 1.0]}, "doubts": ["Some of these results are doubtful; see the notes after them."], "notes_on_the_results": {"doubts": ["Its highest saddle lies below the free reactants in electronic energy, where transition-state theory overstates the rate. No barrier was sought on the way into the complex before it."]}, "run_times": ["search over shapes, conformers and spins, with the learned potential OrbMol-v2, 4 runs (5 to 22 atoms): 21 to 98 s each on 4 vCPUs (AMD EPYC, Intel Xeon).", "ωB97X-D3(BJ) relaxations and vibrations, and single points in four functionals, in PySCF, 4 runs (5 to 22 atoms): 581 to 907 s each on 8 vCPUs (AMD EPYC, Intel Xeon).", "search for a reaction's path, with the learned potential OrbMol-v2, 2 runs (27 atoms): 1,097 to 1,158 s each on 16 vCPUs (AMD EPYC).", "ωB97X-D3(BJ) saddle search and vibrations, and single points in four functionals, in PySCF, 2 runs (27 atoms): 3,687 to 11,997 s each on 32 vCPUs (AMD EPYC, Intel Xeon).", "ωB97X-D3(BJ) relaxation of a complex, its vibrations, and single points in four functionals, in PySCF, 2 runs (27 atoms): 4,720 to 5,572 s each on 32 vCPUs (AMD EPYC).", "CCSD(T) in a triple-zeta basis, and MP2 in that and a quadruple-zeta one, in PySCF, 2 runs (5 to 16 atoms): 996 to 1,607 s each on 16 vCPUs (AMD EPYC).", "CCSD(T) in a triple-zeta basis, and MP2 in that and a quadruple-zeta one, in PySCF, 2 runs (11 to 22 atoms): 1,912 to 1,993 s each on 32 vCPUs (AMD EPYC, Intel Xeon)."]}